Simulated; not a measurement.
{"formula": "Sr6Y2Ga4O15", "space_group": "C2", "property": "band gap", "method": {"name": "HSE06, without phonons or spin–orbit coupling, but for the values that name the coupling", "program": "dft"}, "structure": {"cell": {"a": 17.705, "b": 5.808, "c": 7.825, "beta": 90.61}, "sites": [["Sr", "2a", 0, 0, 0], ["Sr", "2b", 0, 0.9406, 0.5], ["Sr", "4c", 0.1581, 0.5839, 0.97], ["Sr", "4c", 0.1764, 0.562, 0.503], ["Y", "4c", 0.1569, 0.0553, 0.2458], ["Ga", "4c", 0.0124, 0.51, 0.2348], ["Ga", "4c", 0.1898, 0.0695, 0.7585], ["O", "2a", 0, 0.5402, 0], ["O", "4c", 0.0404, 0.2116, 0.2696], ["O", "4c", 0.0738, 0.6372, 0.6862], ["O", "4c", 0.0919, 0.718, 0.2659], ["O", "4c", 0.1356, 0.0378, 0.9558], ["O", "4c", 0.1631, 0.0563, 0.5302], ["O", "4c", 0.2331, 0.3515, 0.2222], ["O", "4c", 0.2378, 0.3517, 0.7705]], "relaxed_in": "r²SCAN", "starting_structure": "a guess, made by putting other elements into another crystal's structure, and relaxing or resizing it with learned potentials"}, "values": {"band_gap_eV": 5.23, "gap_type": "direct", "valence_top_at": "Γ", "conduction_bottom_at": "Γ", "least_direct_gap_eV": 5.23, "band_gap_with_spin_orbit_eV": 5.23}, "ground_state": {"method": "r²SCAN", "program": "dft", "energy_above_hull_meV_per_atom": 0, "band_gap_eV": 4.24, "magnetic_order": "none"}, "notes_on_the_results": {"notes": ["Spin–orbit coupling doesn't change the gap in r²SCAN on this structure, and so is taken not to change HSE06's."], "on_the_method": {"known_error": "In our tests on crystals other than halides to which it gave 4 to 6 eV, HSE06 missed 14 measured band gaps by 0.4 eV on average, nearly always too narrow, and 28 edges of absorption by as much, either way."}}, "run_times": {"this_property": ["HSE06 single point with band energies (27 atoms, 15 k-points, bands at 5 k-points): 58 s on 16 vCPUs (AMD EPYC).", "r²SCAN+SOC single point with band energies (27 atoms, 24 k-points, with a search for the band edges over many further k-points): 2.5 min on 16 vCPUs (AMD EPYC).", "Together these used 56 vCPU-minutes.", "Of these, the runs added for a study of the band edges with spin–orbit coupling (methods run: r²SCAN+SOC) used 40 vCPU-minutes.", "A calculation may also rest on runs that weren't added for it."]}}